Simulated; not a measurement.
{"formula": "GeTe2", "space_group": "Fdd2", "property": "Bader charges", "method": {"name": "r²SCAN+rVV10, with Bader's analysis of the density", "program": "our DFT code", "known_error": "In our tests on over 100 crystals, our DFT code's and VASP's mean charges of an element differed by 0.01 e in the median, and by about 0.3 e at most, in perchlorates, where our DFT code's match a calculation with all the electrons."}, "notes": ["Sites are numbered by element in the order of the structure's list, and are given only where an element's atoms differ by 0.05 e or more.", "A Bader charge is not an oxidation state: in a salt it's usually smaller, and in an alloy it also counts how the atoms share the space.", "Our own script averages the atoms' charges, and gives any maximum of the density on a bond between two like atoms of a non-metal or metalloid to those atoms.", "The values leave out spin–orbit coupling.", "The remaining notes are on the crystal's structure and ground state.", "Without spin–orbit coupling, a narrow gap in r²SCAN+rVV10 of a compound of Sb, Te, Hg or Tl can be too wide as well as too narrow.", "With spin–orbit coupling a gap in r²SCAN+rVV10 is usually too narrow, so it needn't be nearer the real one than the gap without."], "caution": "The crystal's structure or ground state is in some doubt; see the notes after the results.", "values": {"mean_charges_e": {"Ge": 0.42, "Te": -0.21}, "charges_of_unlike_sites_e": {"Te1": -0.25, "Te2": -0.21, "Te3": -0.17}, "mean_basin_volumes_Å3": {"Ge": 19.9, "Te": 43.9}}, "structure": {"cell": {"a": 13.406, "b": 25.673, "c": 7.635}, "sites": [["Ge", "8a", 0, 0, 0], ["Ge", "16b", 0.129, 0.1108, 0.2641], ["Te", "16b", 0.0499, 0.426, 0.2836], ["Te", "16b", 0.0563, 0.3713, 0.8322], ["Te", "16b", 0.0809, 0.2678, 0.4065]], "relaxed_in": "r²SCAN+rVV10", "starting_structure": "a guess, made by putting other elements into another crystal's structure, and relaxing or resizing it with learned potentials"}, "ground_state": {"method": "r²SCAN+rVV10", "program": "our DFT code", "energy_above_hull_meV_per_atom": 40, "magnetic_order": "none"}, "notes_on_the_results": {"notes": ["The remaining notes are on the crystal's structure and ground state.", "Another structure of this formula, one built by analogy with a form of GeSe₂, in space group I-42d, lies 15 meV per atom below the crystal.", "The ground state's band edges weren't searched for again with spin–orbit coupling, so its gap with that may be too wide."]}, "run_times": {"this_property": ["Our DFT code, r²SCAN+rVV10 single point with Bader charges (18 atoms, 75 k-points): 70 s on 16 vCPUs (AMD EPYC)."]}}